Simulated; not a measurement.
{"property": "the energy of A steps against B steps, from triangular islands", "crystal": "fcc Ir", "terrace": "(111)", "island_atoms": 10, "series": ["Triangular islands of Ir on Ir(111), by the island's size", "Triangular islands of 10 atoms on their own metals' close-packed faces, by the metal"], "method": "Plane-wave PAW DFT in VASP 6.6.1, in r²SCAN+rVV10, PBEsol and RPBE, with the dataset Ir (made for PBE), a cutoff of 400 eV and 0.3 eV of first-order Methfessel–Paxton smearing, from which the energies are extrapolated to none. In rVV10, b is 11.95. PBEsol relaxed the atoms, keeping their symmetry, until no force passed 0.010 eV/Å, with rough real-space projectors and 3 k-points in the whole zone. Each method's energy is a single point on that structure, stretched to the method's own bulk lattice, on 9 k-points in PBEsol and as dense a mesh in the others. The runs have no spin. There is no spin–orbit, zero-point or thermal term. No reconstruction was tried, though some real faces and edges have one. Each island lies on a 6×6 slab of 4 layers, whose lower half is held (154 atoms in all). The single points have a dipole correction.", "definitions": "Two equilateral islands of 10 Ir atoms, one layer high and on the crystal's own sites, point opposite ways. One has only A steps, with square microfacets, and the other only B steps, with triangular ones. A positive difference favours B steps. It includes the corners' difference and the islands' interaction with their periodic images, so it only approaches that of long steps. The outline is taken as that of a triangle with the island's area, 13.4 atomic lengths, where an atomic length is the distance between the terrace's nearest neighbours.", "known_errors": "It hasn't been checked against measurements. The slab's thickness and the cell's width weren't varied, so their errors are unknown.", "A_island's_energy_minus_the_B_island's_meV": {"r²SCAN+rVV10": 918, "PBEsol": 814, "RPBE": 868}, "that_for_each_atomic_length_of_outline_meV": {"r²SCAN+rVV10": 68.4, "PBEsol": 60.7, "RPBE": 64.7}, "agreement": "The methods agree on its sign, and their range is 12% of their mean.", "change_in_PBEsol's_difference_on_the_relaxation's_coarser_k_mesh_and_projectors": "+35 meV (4%)", "in_PBEsol": {"atomic_length_ang": 2.712, "A island": {"fall_by_relaxation_eV": 1.28, "mean_bond_within_the_island_ang": 2.61, "mean_height_above_the_clean_terrace_ang": 2.12, "work_function_eV": 5.2, "island's_atoms_ang": ["Ir 1.21 0.70 14.16", "Ir -0.10 -1.56 14.15", "Ir -1.41 -3.83 14.15", "Ir -2.71 -6.09 14.16", "Ir -1.40 0.69 14.15", "Ir -2.71 -1.57 14.19", "Ir -4.01 -3.83 14.15", "Ir -4.03 0.69 14.15", "Ir -5.33 -1.56 14.15", "Ir -6.63 0.70 14.16"]}, "B island": {"fall_by_relaxation_eV": 1.7, "mean_bond_within_the_island_ang": 2.604, "mean_height_above_the_clean_terrace_ang": 2.13, "work_function_eV": 5.13, "island's_atoms_ang": ["Ir 1.52 0.88 14.14", "Ir 2.82 3.13 14.17", "Ir 4.12 5.39 14.17", "Ir 5.42 7.64 14.14", "Ir 4.12 0.88 14.17", "Ir 5.42 3.13 14.21", "Ir 6.73 5.39 14.17", "Ir 6.73 0.88 14.17", "Ir 8.03 3.13 14.17", "Ir 9.33 0.88 14.14"]}}, "bulk_lattices_ang": {"r²SCAN+rVV10": {"a": 3.848}, "PBEsol": {"a": 3.835}, "RPBE": {"a": 3.888}}, "run_times": ["r²SCAN+rVV10 fit of a bulk lattice, in VASP (1 atoms): 113 s on 16 vCPUs (AMD EPYC).", "PBEsol fit of a bulk lattice, in VASP (1 atoms): 34 s on 16 vCPUs (AMD EPYC).", "RPBE fit of a bulk lattice, in VASP (1 atoms): 33 s on 16 vCPUs (AMD EPYC).", "PBEsol relaxation of a slab, in VASP (4 atoms): 18 s on 16 vCPUs (AMD EPYC).", "PBEsol relaxation of a slab, in VASP, 2 runs (154 atoms): 4,382 to 5,266 s each on 32 vCPUs (AMD EPYC).", "r²SCAN+rVV10 single point of a slab, in VASP, 2 runs (154 atoms): 7,221 to 9,918 s each on 32 vCPUs (AMD EPYC, Intel Xeon).", "PBEsol single point of a slab, in VASP, 2 runs (154 atoms): 4,114 to 5,014 s each on 32 vCPUs (AMD EPYC).", "RPBE single point of a slab, in VASP, 2 runs (154 atoms): 4,307 to 4,570 s each on 32 vCPUs (AMD EPYC, Intel Xeon)."]}